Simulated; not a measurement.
{"property": "how strain changes a point defect's energies", "host": "monoclinic HfO2", "formula": "HfO2", "defect": "Ca on a site of Hf paired with Ta on a site of Hf", "symbol": "Ca_Hf–Ta_Hf", "method": "Plane-wave PAW DFT, in a supercell of 144 sites with one k-point away from Γ, Gaussian smearing of 0.01 eV and no symmetry, at 0 K and without vibrations, dispersion or spin–orbit coupling. Each charge starts from its own lowest site, structure and spin, which a search of many sites, rebonded shapes and random moves had found in r²SCAN and HSE06, without strain and with an older build. HSE06 relaxed the atoms to 0.005 eV/Å without strain, and to 0.01 at each strain of the series. DD-r²SCAN and r²SCAN each moved the atoms again, without strain. Each method has its own lattice and elastic constants, and its cutoff's middle is 510 eV in HSE06, 570 eV in DD-r²SCAN and 570 eV in r²SCAN. DD-r²SCAN is a dielectric-dependent global hybrid on r²SCAN, whose 22.0% of exact exchange is the inverse of r²SCAN's optical permittivity. Each relaxed cell was searched for lower electronic states, with an open shell's net spin held. A strained one starts from the unstrained structure and magnetic order, so another form may come lower under strain. Dipoles come from the stress less the perfect supercell's, averaged over the defect's own symmetry. Charged formation energies have Kumagai and Oba's correction, with r²SCAN's static permittivity and its slope in the strain. Their dipoles take the band edge's own slope, in place of the program's estimated offset.", "known_error": "Against measurements, and as a share of their mean size, HSE06 missed the volumes of 12 dopants in Si, Ge, GaAs and diamond by 20% on average, the pressure shifts of 16 levels in Si, Ge, GaAs and InP by 19%, and the traceless dipoles of 6 defects in Si and diamond by 26%, with every clear sign right. Most of those levels' shifts are largely the band's own. No other host was checked, and so no oxide or nitride.", "definitions": "Strain and stress are positive in tension. The conventional cell's a lies along x and its b in the plane of x and y, and tensors are listed as xx, yy, zz, yz, xz and xy. The elastic dipole is minus the formation energy's slope in the strain, with the atoms' chemical potentials fixed. The relaxation volume is that energy's slope in the pressure, where 1 Å³ is 6.24 meV/GPa. It's the crystal's change of volume at a fixed number of sites. An atom's listed neighbours are only its nearest, and may leave out bonds that are over about a tenth longer. A charged defect's values depend on where its electrons go, and have the Fermi level tied to the valence band's top unless they name the conduction band. Where a strain splits either edge, dipoles and slopes take its mean, while the series takes the highest valence state and the lowest conduction one. Under biaxial strain the crystal is a film on the named plane with a free face, and under uniaxial stress a bar along the named direction with free sides, both by linear elasticity. The values hold only for the printed form and its copies under the host's symmetry. Any form on an unlike site or along an unlike bond wasn't strained, though it can lie close in energy and have slopes of the other sign.", "notes": ["At the charge -3: In the search this pair lay above its separated parts at every Fermi level, so it isn't bound, and would last only while they can't move.", "By the search it can also take the charge +1, at which it wasn't strained.", "All the methods share a supercell and k-point that needn't have the host's symmetry. Where an unpaired electron has nearly equal orbitals to choose from, that can pick one or turn the dipole."], "host_crystal": {"space_group": "P2_1/c", "a_b_c_Å": {"HSE06": [5.127, 5.174, 5.302], "DD-r²SCAN": [5.102, 5.164, 5.274], "r²SCAN": [5.113, 5.182, 5.295]}, "β_in_HSE06_degrees": 99.6, "volume_per_atom_Å3": {"HSE06": 11.56, "DD-r²SCAN": 11.42, "r²SCAN": 11.53}, "bulk_modulus_GPa": {"HSE06": 209, "DD-r²SCAN": 202, "r²SCAN": 195}, "elastic_constants_in_HSE06_GPa": {"C11": 358, "C12": 180, "C13": 107, "C15": 45, "C22": 421, "C23": 174, "C25": -9, "C33": 305, "C35": 2, "C44": 97, "C46": -11, "C55": 101, "C66": 141}, "band_gap_eV": {"HSE06": 5.72, "DD-r²SCAN": 6.59, "r²SCAN": 4.59}, "gap_under_pressure_meV_per_GPa": {"HSE06": 0.4, "DD-r²SCAN": 7.8, "r²SCAN": 5.4}, "dipole_to_add_per_unit_charge_for_the_conduction_band_in_HSE06_eV": [0.9, 1.7, -2.1, 0.0, -2.7, 0.0]}, "states": [{"charge": -1, "net_spin_μB": 0, "structure_in_HSE06": {"point_group_within_0.1_Å": "1", "in_words": "One Ca has 7 O at 2.19 to 2.40 Å, and lies on a site of Hf, which in the perfect crystal has 7 neighbours at a mean 2.15 Å. One Ta has 3 O at 1.89 to 1.95 Å and 4 O at 2.12 to 2.24 Å, and lies on a site of Hf, which in the perfect crystal has 7 neighbours at a mean 2.15 Å.", "nearest_atoms_Å": ["Ca -1.21 0.20 -1.10", "Ta 1.21 -0.20 1.09", "O -0.33 0.90 0.98", "O 0.68 -0.85 -0.66", "O 0.08 -1.63 1.80", "O 1.91 1.25 2.48", "O 2.89 -1.26 0.20", "O -0.01 1.88 -1.84", "O 2.33 -1.19 2.71", "O 2.33 1.34 -0.08", "O -1.95 -1.31 -2.60", "O -2.85 1.44 0.01", "O -2.40 -1.39 0.16", "O -2.42 1.37 -2.81"]}, "Bader_charges_and_volumes_in_HSE06": "Ca +1.59 e and 10.5 Å³; Ta +3.08 e and 9.0 Å³; the perfect host's Hf +2.77 e and 9.8 Å³; the perfect host's O -1.39 e and 12.5 Å³", "elastic_dipole_eV": {"HSE06": [9.1, 4.4, 2.0, -0.6, 0.4, 1.2], "DD-r²SCAN": [9.6, 4.3, 2.8, -0.6, 0.4, 1.2], "r²SCAN": [9.3, 4.4, 2.6, -0.6, 0.4, 1.1]}, "relaxation_volume_Å3": {"HSE06": 3.9, "DD-r²SCAN": 4.5, "r²SCAN": 4.4}, "relaxation_volume_with_the_Fermi_level_at_the_conduction_band_Å3": {"HSE06": 3.8, "DD-r²SCAN": 3.2, "r²SCAN": 3.6}, "slopes_of_the_formation_energy": {"meV_per_%_of_biaxial_strain": {"(0 0 1)": {"HSE06": -114, "DD-r²SCAN": -111, "r²SCAN": -111}}, "meV_per_%_of_strain_under_uniaxial_stress": {"[1 0 0]": {"HSE06": -69, "DD-r²SCAN": -74, "r²SCAN": -71}}}}, {"charge": -2, "net_spin_μB": 1, "structure_in_HSE06": {"point_group_within_0.04_Å": "1", "in_words": "One Ta has 7 O at 1.96 to 2.26 Å, and lies on a site of Hf, which in the perfect crystal has 7 neighbours at a mean 2.15 Å. One Ca has 7 O at 2.20 to 2.42 Å, and lies on a site of Hf, which in the perfect crystal has 7 neighbours at a mean 2.15 Å. The largest moments, in μB, are 0.68 on Ta.", "nearest_atoms_Å": ["Ta 1.23 0.20 1.07", "Ca -1.22 -0.20 -1.07", "O 0.71 0.81 -0.71", "O -0.42 -0.92 0.99", "O 0.04 1.66 1.84", "O 1.87 -1.29 2.53", "O -0.03 -1.89 -1.84", "O 2.34 1.20 2.72", "O 2.33 -1.37 -0.09", "O 2.95 1.31 0.12", "O -1.97 1.31 -2.60", "O -2.43 1.39 0.17", "O -2.91 -1.43 0.00", "O -2.44 -1.36 -2.81"]}, "Bader_charges_and_volumes_in_HSE06": "Ta +2.67 e and 10.5 Å³; Ca +1.59 e and 10.5 Å³", "elastic_dipole_eV": {"HSE06": [14.6, 6.7, 3.5, 0.4, -1.0, -1.2], "DD-r²SCAN": [15.9, 6.9, 5.8, 0.5, -1.3, -1.3], "r²SCAN": [14.9, 6.3, 4.9, 0.5, -1.2, -1.2]}, "relaxation_volume_Å3": {"HSE06": 6.5, "DD-r²SCAN": 8.3, "r²SCAN": 7.8}, "relaxation_volume_with_the_Fermi_level_at_the_conduction_band_Å3": {"HSE06": 6.4, "DD-r²SCAN": 5.8, "r²SCAN": 6.0}, "slopes_of_the_formation_energy": {"meV_per_%_of_biaxial_strain": {"(0 0 1)": {"HSE06": -184, "DD-r²SCAN": -177, "r²SCAN": -168}}, "meV_per_%_of_strain_under_uniaxial_stress": {"[1 0 0]": {"HSE06": -120, "DD-r²SCAN": -134, "r²SCAN": -126}}}}, {"charge": -3, "net_spin_μB": 2, "structure_in_HSE06": {"point_group_within_0.04_Å": "1", "in_words": "One Ta has 7 O at 2.03 to 2.27 Å, and lies on a site of Hf, which in the perfect crystal has 7 neighbours at a mean 2.15 Å. One Ca has 7 O at 2.19 to 2.44 Å, and lies on a site of Hf, which in the perfect crystal has 7 neighbours at a mean 2.15 Å. The largest moments, in μB, are 1.25 on Ta.", "nearest_atoms_Å": ["Ta 1.25 0.19 1.07", "Ca -1.25 -0.19 -1.07", "O 0.62 0.89 -0.73", "O -0.45 -0.94 0.97", "O -0.01 1.72 1.83", "O -0.07 -1.88 -1.86", "O 1.84 -1.35 2.57", "O 2.30 -1.40 -0.12", "O 2.37 1.24 2.74", "O 2.96 1.31 0.07", "O -2.01 1.32 -2.61", "O -2.48 1.40 0.15", "O -2.96 -1.43 -0.02", "O -2.48 -1.36 -2.82"]}, "Bader_charges_and_volumes_in_HSE06": "Ta +2.28 e and 12.1 Å³; Ca +1.59 e and 10.5 Å³", "elastic_dipole_eV": {"HSE06": [21.6, 10.5, 7.4, -0.8, -2.1, -2.2], "DD-r²SCAN": [24.2, 11.3, 11.5, -0.8, -2.4, -2.4], "r²SCAN": [22.1, 9.8, 9.7, -0.7, -2.5, -2.1]}, "relaxation_volume_Å3": {"HSE06": 10.6, "DD-r²SCAN": 13.8, "r²SCAN": 12.7}, "relaxation_volume_with_the_Fermi_level_at_the_conduction_band_Å3": {"HSE06": 10.5, "DD-r²SCAN": 10.1, "r²SCAN": 10.1}, "slopes_of_the_formation_energy": {"meV_per_%_of_biaxial_strain": {"(0 0 1)": {"HSE06": -259, "DD-r²SCAN": -252, "r²SCAN": -234}}, "meV_per_%_of_strain_under_uniaxial_stress": {"[1 0 0]": {"HSE06": -176, "DD-r²SCAN": -201, "r²SCAN": -187}}}}], "levels": [{"transition": "(-1/-2)", "above_the_valence_band_eV": {"HSE06": 5.03, "DD-r²SCAN": 5.47, "r²SCAN": 4.29}, "growth_of_its_distance_from_the_valence_band_meV_per_GPa": {"HSE06": 16, "DD-r²SCAN": 24, "r²SCAN": 21}, "growth_of_its_distance_from_the_conduction_band_meV_per_GPa": {"HSE06": -16, "DD-r²SCAN": -16, "r²SCAN": -15}}, {"transition": "(-2/-3)", "notes": ["In r²SCAN it lies outside the gap."], "above_the_valence_band_eV": {"HSE06": 5.65, "DD-r²SCAN": 6.13, "r²SCAN": 4.79}, "growth_of_its_distance_from_the_valence_band_meV_per_GPa": {"HSE06": 26, "DD-r²SCAN": 35, "r²SCAN": 31}, "growth_of_its_distance_from_the_conduction_band_meV_per_GPa": {"HSE06": -25, "DD-r²SCAN": -27, "r²SCAN": -25}}], "agreement_of_the_methods": "Each of the defect's volumes and slopes has 3 methods. Of the 16 that aren't close to zero, they agree on every sign, and their range is a median 10% of the largest size. They agree on the order of the charges' volumes.", "series_in_HSE06": {"hydrostatic_pressure": {"volume_change_%": [-1.5, 0.0, 1.5], "pressure_GPa": [3.05, 0.0, -3.16], "band_gap_eV": [5.732, 5.718, 5.723], "charge_-1": {"change_in_formation_energy_meV": [81, 0, -75], "mean_distance_from_Ca_to_its_7_nearest_O_Å": [2.288, 2.302, 2.317], "mean_distance_from_Ta_to_its_3_nearest_O_Å": [1.927, 1.929, 1.932]}, "charge_-2": {"change_in_formation_energy_meV": [142, 0, -118], "mean_distance_from_Ta_to_its_4_nearest_O_Å": [2.035, 2.042, 2.049], "mean_distance_from_Ca_to_its_7_nearest_O_Å": [2.291, 2.305, 2.319]}, "charge_-3": {"change_in_formation_energy_meV": [235, 0, -188], "mean_distance_from_Ta_to_its_7_nearest_O_Å": [2.163, 2.174, 2.185], "mean_distance_from_Ca_to_its_7_nearest_O_Å": [2.293, 2.307, 2.322]}, "(-1/-2)_above_the_valence_band_eV": [5.087, 5.025, 4.982], "(-2/-3)_above_the_valence_band_eV": [5.738, 5.645, 5.575], "notes": ["At -1.5%, (-2/-3) lies in the conduction band, so the charge -3 isn't stable in the gap there, though the supercell holds it."]}, "biaxial_strain_on_(0 0 1)": {"strain_%": [-2.0, -1.0, 0.0, 1.0, 2.0], "stress_GPa": [-8.91, -4.41, 0.0, 4.24, 8.28], "volume_change_per_unit_strain": 1.08, "band_gap_eV": [5.882, 5.782, 5.718, 5.67, 5.63], "rise_of_the_valence_top_beyond_its_mean_slope_meV": [-37, -8, 0, -7, -28], "charge_-1": {"change_in_formation_energy_meV": [232, 115, 0, -113, -226], "mean_distance_from_Ca_to_its_7_nearest_O_Å": [2.279, 2.29, 2.302, 2.314, 2.327], "mean_distance_from_Ta_to_its_3_nearest_O_Å": [1.925, 1.927, 1.929, 1.931, 1.934]}, "charge_-2": {"change_in_formation_energy_meV": [402, 192, 0, -177, -342], "mean_distance_from_Ta_to_its_4_nearest_O_Å": [2.026, 2.033, 2.042, 2.05, 2.058], "mean_distance_from_Ca_to_its_7_nearest_O_Å": [2.282, 2.293, 2.305, 2.317, 2.329]}, "charge_-3": {"change_in_formation_energy_meV": [546, 263, 0, -249, -487], "mean_distance_from_Ta_to_its_7_nearest_O_Å": [2.151, 2.162, 2.174, 2.185, 2.196], "mean_distance_from_Ca_to_its_7_nearest_O_Å": [2.286, 2.296, 2.307, 2.319, 2.331]}, "(-1/-2)_above_the_valence_band_eV": [5.196, 5.102, 5.025, 4.962, 4.91], "(-2/-3)_above_the_valence_band_eV": [5.789, 5.716, 5.645, 5.572, 5.5]}, "uniaxial_stress_along_[1 0 0]": {"strain_%": [-1.0, 0.0, 1.0], "stress_GPa": [-2.48, 0.0, 2.59], "volume_change_per_unit_strain": 0.49, "band_gap_eV": [5.737, 5.718, 5.7], "charge_-1": {"change_in_formation_energy_meV": [68, 0, -72], "mean_distance_from_Ca_to_its_7_nearest_O_Å": [2.298, 2.302, 2.306], "mean_distance_from_Ta_to_its_3_nearest_O_Å": [1.929, 1.929, 1.929]}, "charge_-2": {"change_in_formation_energy_meV": [120, 0, -122], "mean_distance_from_Ta_to_its_4_nearest_O_Å": [2.04, 2.042, 2.043], "mean_distance_from_Ca_to_its_7_nearest_O_Å": [2.302, 2.305, 2.308]}, "charge_-3": {"change_in_formation_energy_meV": [176, 0, -176], "mean_distance_from_Ta_to_its_7_nearest_O_Å": [2.172, 2.174, 2.176], "mean_distance_from_Ca_to_its_7_nearest_O_Å": [2.304, 2.307, 2.311]}, "(-1/-2)_above_the_valence_band_eV": [5.078, 5.025, 4.975], "(-2/-3)_above_the_valence_band_eV": [5.701, 5.645, 5.591]}}, "run_times": ["HSE06 relaxation and search for lower states of the perfect supercell, in the DFT code (144 atoms): 42 s on one H200.", "HSE06 relaxation and search for lower states, in the DFT code, 3 runs (144 atoms): 47 to 54 s each on one H100.", "HSE06 relaxations and searches for lower states under strain of the perfect supercell, in the DFT code, 2 runs (144 atoms): 76 to 92 s each on one H200.", "HSE06 relaxations and searches for lower states under strain of the perfect supercell, in the DFT code (144 atoms): 138 s on one H100.", "HSE06 relaxations and searches for lower states under strain, in the DFT code, 3 runs (144 atoms): 278 to 391 s each on one H100.", "DD-r²SCAN relaxation and search for lower states of the perfect supercell, in the DFT code (144 atoms): 56 s on one H200.", "DD-r²SCAN relaxation and search for lower states, in the DFT code, 3 runs (144 atoms): 61 to 78 s each on one H100.", "r²SCAN relaxation and search for lower states of the perfect supercell, in the DFT code (144 atoms): 178 s on 16 vCPUs (AMD EPYC).", "r²SCAN relaxation and search for lower states, in the DFT code, 3 runs (144 atoms): 229 to 361 s each on 16 vCPUs (Intel Xeon 6975P-C)."]}